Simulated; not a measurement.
{"formula": "La3Pt13B2", "space_group": "P6/mmm", "property": "plasma frequency and Fermi velocity", "method": {"name": "r²SCAN", "program": "The DFT code and BoltzTraP2 26.3.1", "known_error": "In our tests on 28 metals, its plasma frequencies missed the measured ones by 13% in the median and were mostly too high, most of all in the magnets Fe and FeSn, at 1.7 and 2.6 times the measured."}, "notes": ["BoltzTraP2 interpolated the bands from 864 irreducible k-points. The sums over the Fermi surface are at 300 K, without spin–orbit coupling. The plasma frequency is Drude's, unscreened. All electrons are taken to have one mean free path λ, which isn't calculated. Correlations that make electrons heavier are left out."], "structure": {"cell": {"a": 5.474, "c": 12.076}, "sites": [["La", "1a", 0, 0, 0], ["La", "2e", 0, 0, 0.3298], ["Pt", "3g", 0.5, 0, 0.5], ["Pt", "4h", "1/3", "2/3", 0.3169], ["Pt", "6i", 0.5, 0, 0.1274], ["B", "2c", "1/3", "2/3", 0]], "relaxed_in": "r²SCAN", "starting_structure": "a guess, made by putting other elements into another crystal's structure, and relaxing or resizing it with learned potentials"}, "values": {"plasma_frequency_eV": 3.03, "rms_fermi_velocity_1e5_m_per_s": 2.8, "resistivity_times_mean_free_path_1e-16_ohm_m2": 17.8, "lowest_plasma_frequency_eV": 2.58, "highest_plasma_frequency_eV": 3.76, "resistivity_times_mean_free_path_along_best_axis_1e-16_ohm_m2": 10.7, "resistivity_times_mean_free_path_along_worst_axis_1e-16_ohm_m2": 26.9}, "ground_state": {"method": "r²SCAN", "program": "dft", "energy_above_hull_meV_per_atom": 19, "magnetic_order": "none"}, "notes_on_the_results": {"notes": ["The plasma frequency is 2.58 eV in the ab plane and 3.76 along c, with a root mean square of 3.03. On their own k-mesh, these sums have 0.78 states per eV and atom at the Fermi level.", "The resistivity times λ is 26.9 × 10⁻¹⁶ Ω m² in the ab plane and 10.7 along c, with a harmonic mean of 17.8."]}, "run_times": {"this_property": ["r²SCAN single point with band energies, 10 runs (18 atoms, 196 k-points): from 11 s (bands at 76 k-points) to 43 s (bands at 320 k-points) on 16 vCPUs (AMD EPYC), summing to 5.0 min.", "BoltzTraP2, band interpolation and Boltzmann transport, 5 runs (18 atoms, 11 bands): from 4 s (36 irreducible k-points) to 12 s (864 irreducible k-points) on 4 vCPUs (AMD EPYC), summing to 31 s.", "Together these used 82 vCPU-minutes."]}}